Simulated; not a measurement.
{"series": "Adsorption of the hydrides of C, N, O and F on Si(100)-(2×1), with one Cl on each dimer atom, beyond DFT", "what_changes": "the element", "about": "These values are gathered from the members' own records, and the series may have further members that aren't given here. A pair of members is compared in the methods that have both. The methods disagree on it if two put it in opposite orders, each by more than any stated margin, and it's otherwise too close to tell if one is within that margin. Signs are counted likewise. A percentage is null where the mean size is within the margin. Agreement between methods doesn't show that they're right.", "quantities": [{"quantity": "adsorption energy, in eV", "methods_and_checks": ["Plane-wave PAW DFT, with one adsorbate in a periodic slab's cell. A learned potential proposed the poses, r²SCAN+rVV10 relaxed the best, and the other functionals took its lowest structure, which they relaxed again on metals and left as it was elsewhere, so another form may be lower in them. Each value is for the lowest structure found in which the adsorbate stays whole, counted from the clean slab and the free adsorbate, and is negative for binding. A member that reacted in every start, or in effect in its lowest structure, is missing. Reactions weren't searched for and no barrier was calculated, so a member with no remark on a lower product may be only metastable too. Members can also differ in their cell, as each one's coverage shows, and unlike surfaces in their slab's thickness and in how fully they're ended. The methods beyond DFT are single points on r²SCAN+rVV10's structures. The RPA takes the whole slab and PBEsol's orbitals, and rSE adds renormalised single excitations. A CCSD(T)-corrected value is RPA+rSE's on the slab, or failing that r²SCAN+rVV10's, plus CCSD(T)'s difference from it on a capped cluster."], "members": [{"member": "CH4", "note": "0.8 per nm²; no bond to the surface; in r²SCAN+rVV10 its class is unchecked against measurements; in CCSD(T) its class is unchecked against measurements", "CCSD(T)-corrected": -0.11, "RPA+rSE": -0.11, "RPA": -0.09, "r²SCAN+rVV10": -0.11, "rev-vdW-DF2": -0.1, "RPBE-D3": -0.11, "HSE06-D3": -0.12, "ωB97M-V": -0.12}, {"member": "NH3", "note": "0.8 per nm²; N bonded to the surface's Si at 2.18 Å, hydrogen-bonded, reaching below the outermost atoms; in r²SCAN+rVV10 its class is unchecked against measurements; in CCSD(T) its class is unchecked against measurements", "CCSD(T)-corrected": -0.17, "RPA+rSE": -0.27, "RPA": -0.09, "r²SCAN+rVV10": -0.25, "rev-vdW-DF2": -0.21, "RPBE-D3": -0.12, "HSE06-D3": -0.26, "ωB97M-V": -0.26}, {"member": "H2O", "note": "0.8 per nm²; hydrogen-bonded, reaching below the outermost atoms; in r²SCAN+rVV10 its class is unchecked against measurements; in CCSD(T) its class is unchecked against measurements", "CCSD(T)-corrected": -0.32, "RPA+rSE": -0.43, "RPA": -0.21, "r²SCAN+rVV10": -0.39, "rev-vdW-DF2": -0.32, "RPBE-D3": -0.2, "HSE06-D3": -0.32, "ωB97M-V": -0.44}, {"member": "HF", "note": "0.8 per nm²; hydrogen-bonded, reaching below the outermost atoms; in r²SCAN+rVV10 its class is unchecked against measurements; in CCSD(T) its class is unchecked against measurements", "CCSD(T)-corrected": -0.18, "RPA+rSE": -0.28, "RPA": -0.1, "r²SCAN+rVV10": -0.3, "rev-vdW-DF2": -0.21, "RPBE-D3": -0.07, "HSE06-D3": -0.17, "ωB97M-V": -0.3}], "agreement": {"margin": 0.05, "all methods": {"on_each_member's_sign": {"agree": 4, "disagree": 0}, "on_each_pair's_order": {"agree": 3, "disagree": 0, "too_close_to_tell": 3}}, "RPA+rSE against CCSD(T)-corrected": {"on_each_member's_sign": {"agree": 4, "disagree": 0}, "on_each_pair's_order": {"agree": 5, "disagree": 0, "too_close_to_tell": 1}, "mean_difference": -0.0775, "mean_absolute_difference_as_percent_of_the_mean_size": 39.7, "mean_absolute_difference_in_changes_between_members_as_percent_of_their_mean_size": 51.6}, "RPA against CCSD(T)-corrected": {"on_each_member's_sign": {"agree": 4, "disagree": 0}, "on_each_pair's_order": {"agree": 3, "disagree": 0, "too_close_to_tell": 3}, "mean_difference": 0.0725, "mean_absolute_difference_as_percent_of_the_mean_size": 37.2, "mean_absolute_difference_in_changes_between_members_as_percent_of_their_mean_size": 42.2}, "r²SCAN+rVV10 against CCSD(T)-corrected": {"on_each_member's_sign": {"agree": 4, "disagree": 0}, "on_each_pair's_order": {"agree": 5, "disagree": 0, "too_close_to_tell": 1}, "mean_difference": -0.0675, "mean_absolute_difference_as_percent_of_the_mean_size": 34.6, "mean_absolute_difference_in_changes_between_members_as_percent_of_their_mean_size": 57.8}, "rev-vdW-DF2 against CCSD(T)-corrected": {"on_each_member's_sign": {"agree": 4, "disagree": 0}, "on_each_pair's_order": {"agree": 5, "disagree": 0, "too_close_to_tell": 1}, "mean_difference": -0.015, "mean_absolute_difference_as_percent_of_the_mean_size": 10.3, "mean_absolute_difference_in_changes_between_members_as_percent_of_their_mean_size": 28.1}, "RPBE-D3 against CCSD(T)-corrected": {"on_each_member's_sign": {"agree": 4, "disagree": 0}, "on_each_pair's_order": {"agree": 3, "disagree": 0, "too_close_to_tell": 3}, "mean_difference": 0.07, "mean_absolute_difference_as_percent_of_the_mean_size": 35.9, "mean_absolute_difference_in_changes_between_members_as_percent_of_their_mean_size": 65.6}, "HSE06-D3 against CCSD(T)-corrected": {"on_each_member's_sign": {"agree": 4, "disagree": 0}, "on_each_pair's_order": {"agree": 4, "disagree": 0, "too_close_to_tell": 2}, "mean_difference": -0.0225, "mean_absolute_difference_as_percent_of_the_mean_size": 14.1, "mean_absolute_difference_in_changes_between_members_as_percent_of_their_mean_size": 48.4}, "ωB97M-V against CCSD(T)-corrected": {"on_each_member's_sign": {"agree": 4, "disagree": 0}, "on_each_pair's_order": {"agree": 5, "disagree": 0, "too_close_to_tell": 1}, "mean_difference": -0.085, "mean_absolute_difference_as_percent_of_the_mean_size": 43.6, "mean_absolute_difference_in_changes_between_members_as_percent_of_their_mean_size": 56.2}}}]}